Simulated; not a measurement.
{"reaction": "HfCpCl3 + Si(OH)2(OSiH3)2 → Hf(OSi(OH)(OSiH3)2)Cl3 + CpH", "site": "Si(OH)2(OSiH3)2 stands for a geminal silanol. The surface is silica.", "what": "Exchange. It breaks Hf–C and H–O, and makes Hf–O and H–C.", "abbreviations": {"CpH": "cyclopentadiene, C5H6", "Cp": "cyclopentadienyl, C5H5"}, "about": "In area-selective deposition, unwanted growth often starts at a few sites or flaws of the surface that should stay bare. This is one first reaction at such a site, of a precursor, a fragment of one, an inhibitor, a co-reactant or a by-product. The second reactant is a small molecule that stands for one site of a surface, and its other groups only cap the bonds that would go on into the solid. It's free in the gas, so it lacks the solid's stiffness, crowding and neighbouring sites, and a cap that bends round and binds can set a value or a trend. Each molecule is taken as a monomer, though some dimerise, as many of Al's do. The entropies and rates are those of two free molecules, so they don't give a chance of sticking to a surface. The reaction was listed by rule, so the same pair may react faster in another way, and its molecules may never have been made. A complex may be held by a cap, and needn't be the lowest. Formulas show which atoms were joined at the start, and no multiple bonds.", "method": {"program": "PySCF 2.15.1, in Gaussian basis sets with density fitting. Elements beyond Kr have scalar-relativistic core potentials, and lighter ones no relativity.", "search": "The learned potential OrbMol-v2 searched each molecule's shapes, conformers and spins. It sought the path from random guesses with the bonds half made, and by drawing the free molecules together, and followed each saddle down on both sides. Isomers of one complex are taken to interconvert freely.", "structures": "The lowest few forms of each molecule and the lowest path's saddles were relaxed in ωB97X-D3(BJ), in def2-TZVP with def2-SVP on C and H. So were that path's intermediates, and the reactants' complex and the deepest one where the potential binds them by over 34 kJ/mol, in one whole spin. That functional also gave the harmonic vibrations (by finite differences), the dipoles, the Mayer bond orders and the Hirshfeld charges, whose free atoms are spherical, spin-restricted Hartree–Fock ones.", "energies": "Single points on those structures in def2-TZVPD, with no counterpoise correction. ωB97M-V is the main method, and each molecule has the spin that is lowest in it. Open shells are unrestricted, and so is a singlet saddle, pair's complex or molecule with a partly filled d shell, where ωB97X-D3(BJ) finds that lower. Those states were tested for stability only in that functional, from which the others start. The d⁰ molecules of Cr, Ru and Os were tested too, unless a doubt says otherwise, but are taken as open shells only where all four functionals prefer that by 8 kJ/mol or more, since exact exchange favours it. Other singlet molecules are restricted and untested. r²SCAN has no exact exchange, and usually puts barriers too low. Spin–orbit coupling is left out, but for the levels of free O, OH and halogen atoms, which are from separate first-order PBE0 runs in our DFT code.", "thermal_terms": "Ideal gases at 1 bar, of rigid rotors with unscaled harmonic vibrations, each in one conformer. The entropy of modes under about 100 cm⁻¹ is damped by Grimme's formula. All the methods share these terms.", "rates": "Transition-state theory from the free reactants over each saddle, with Eckart's tunnelling. That is in series with their meeting, as hard spheres 5 Å across, and with the products' parting, by detailed balance with such a meeting (or for a single product, with its falling apart at kT/h). They're forward rates, in the limit of high pressure, with any complex in a steady state. An error of 10 kJ/mol changes one eightfold at 300 °C. The shared entropies' error can be tenfold too, and isn't in the spread."}, "known_errors": ["Against measurements on small molecules, ωB97M-V missed three of our five marks. Its reaction enthalpies are off by 7 kJ/mol on average (8%) in 27 cases with no transition metal, which passed, and by 20 (24%) in 14 with one, which missed. Its 16 rates of abstraction are off threefold on average, which passed. Its 12 other rates are off twentyfold, and their changes between like cases by 106%, which missed. The worst are its only two of transition metals: Ti(NMe2)4 with NH3 is ten million times too slow, for no known reason, and Fe(CO)4 with H2, which changes spin, 20,000 times too fast. Its 20 activation energies are off by 7 kJ/mol (42%), which missed. In that order CCSD(T), which lacks that Ti case, is off by 6%, 16%, elevenfold, eightfold and 21%. Four more cases have no calculated rate. Nearly all the rates are of silanes and germanes, and none is of Mo, W, Ru, Rh or Ir, nor of an exchange between centres, a silylation, an addition to an oxo or a transfer of O.", "In 47 random cases with a rate, most of them small, a separate search from other random starts gave one over ten times higher in 1 (2%), by 300,000 times, and over ten times lower in 2.", "DFT refines only the potential's lowest saddle for a stage, unless that fails. ", "No site's model was checked against a measurement on a surface. So a small difference between two sites may be chance."], "molecules": {"HfCpCl3": {"spin": "singlet", "reacting_bonds": ["Hf–C 2.47 Å, order 0.37; summed over that group's 5 donor atoms, 1.82"], "charges_e": ["Hf +0.56"], "dipole_D": 4.32, "symmetry_number": 1}, "Si(OH)2(OSiH3)2": {"spin": "singlet", "reacting_bonds": ["H–O 0.96 Å, order 0.93"], "dipole_D": 1.16, "symmetry_number": 1}, "Hf(OSi(OH)(OSiH3)2)Cl3": {"spin": "singlet", "reacting_bonds": ["Hf–O 1.97 Å, order 0.98"], "charges_e": ["Hf +0.68"], "dipole_D": 4.3, "symmetry_number": 1}, "CpH": {"spin": "singlet", "reacting_bonds": ["H–C 1.11 Å, order 0.92"], "dipole_D": 0.49, "symmetry_number": 2}}, "reaction_enthalpy_at_298_K_kJ_mol": {"ωB97M-V": 2.9, "PW6B95-D3(BJ)": 6.0, "PBE0-D3(BJ)": 7.9, "r²SCAN-D4": -1.5, "range": "9.4 kJ/mol, of values near zero", "signs": "too near zero to tell"}, "of_which_zero_point_kJ_mol": -1.6, "reaction_entropy_at_298_K_J_mol_K": -25.3, "ωB97M-V_reaction_free_energy_at_1_bar_kJ_mol": {"100 °C": 12.8, "200 °C": 16.2, "300 °C": 19.7, "400 °C": 23.3}, "paths": [{"whole_spin": "singlet", "tries": 224, "path": "The lowest found. A lower one may exist.", "stages": [{"saddle_between": "the reactants' complex and the products' complex, by descents on the potential, whose saddle is like this one", "imaginary_mode_cm-1": "1317i", "enthalpy_over_the_free_reactants_at_298_K_kJ_mol": {"ωB97M-V": 38.7, "PW6B95-D3(BJ)": 38.8, "PBE0-D3(BJ)": 34.9, "r²SCAN-D4": 24.8, "range": "14.0 kJ/mol, 41% of their mean size", "signs": "agree"}, "of_which_zero_point_kJ_mol": -8.8, "entropy_at_298_K_J_mol_K": -236.6, "parting": ["Hf–C 2.49 Å, order 0.49; summed over that group's 5 donor atoms, 0.81", "H–O 1.23 Å, order 0.39"], "forming": ["Hf–O 2.13 Å, order 0.63", "H–C 1.43 Å, order 0.45"], "other_bonds_between_the_two": ["Hf–O 2.37 Å, order 0.27"], "charge_on_the_first_reactants_atoms_e": -0.06, "structure_Å": "Hf 0.00 0.00 0.00; C -1.88 -2.52 -1.95; H -1.69 -3.56 -2.20; C -2.14 -2.02 -0.69; H -2.22 -2.59 0.24; C -2.29 -0.58 -0.80; H -2.68 0.09 -0.02; C -2.15 -0.23 -2.16; H -2.22 0.78 -2.57; C -1.80 -1.41 -2.88; H -1.77 -1.50 -3.97; Cl 2.31 0.57 0.36; Cl -0.71 -0.47 2.21; Cl -0.61 2.24 -0.33; O 3.07 -1.98 -1.48; H 3.42 -1.17 -1.07; Si 1.47 -2.18 -1.38; O 0.58 -0.88 -1.86; H -0.47 -1.11 -2.48; O 1.10 -3.54 -2.13; Si 1.92 -4.73 -2.94; H 2.87 -5.39 -2.03; H 2.63 -4.14 -4.10; H 0.90 -5.70 -3.41; O 0.93 -2.17 0.19; Si 1.30 -3.07 1.56; H 2.18 -4.17 1.08; H 0.05 -3.62 2.11; H 2.02 -2.21 2.52"}], "lowest_complexes_found": [{"what": "the reactants' complex", "enthalpy_over_the_free_reactants_at_298_K_kJ_mol": {"ωB97M-V": -68.6, "PW6B95-D3(BJ)": -69.5, "PBE0-D3(BJ)": -61.9, "r²SCAN-D4": -59.6, "range": "9.9 kJ/mol, 15% of their mean size", "signs": "agree"}, "entropy_at_298_K_J_mol_K": -220.9, "parting": ["Hf–C 2.46 Å, order 0.40; summed over that group's 5 donor atoms, 1.93", "H–O 0.97 Å, order 0.87"], "forming": ["Hf–O 2.29 Å, order 0.38", "H–C 3.47 Å, order 0.00"], "charge_on_the_first_reactants_atoms_e": -0.08}]}], "rates": {"°C": [100, 200, 300, 400], "log10_rate_constant_cm3_per_molecule_and_s": {"ωB97M-V": [-23.7, -22.6, -21.8, -21.1], "PW6B95-D3(BJ)": [-23.7, -22.6, -21.8, -21.2], "PBE0-D3(BJ)": [-23.2, -22.1, -21.4, -20.8], "r²SCAN-D4": [-21.8, -21.0, -20.5, -20.1], "range": [1.9, 1.6, 1.3, 1.1]}, "ωB97M-V_log10_chance_per_collision": [-14.0, -12.9, -12.2, -11.6], "ωB97M-V_limited_at_300_°C_by": "a saddle", "ωB97M-V_tunnelling_factor_at_the_highest_saddle": [3.4, 2.1, 1.7, 1.4]}, "doubts": ["Some of these results are doubtful; see the notes after them."], "notes_on_the_results": {"doubts": ["In the product the new group has bent back and binds the metal again (Hf–O 2.39 Å, order 0.26), which lowers its enthalpy and entropy. A surface may not allow that, unless it's by a neighbouring group of the site itself.", "The highest saddle is also held by another of the model's groups (Hf–O 2.37 Å, order 0.27). Unless that is a neighbouring group of the site itself, a surface may not offer it, so the saddle may lie too low.", "On the potential the singlet saddle's descent towards the reactants stops in a strained form, about 34 kJ/mol over them. The way between the two wasn't sought, so the barrier may be higher."]}, "run_times": ["search over shapes, conformers and spins, with the learned potential OrbMol-v2, 4 runs (11 to 18 atoms): 20 to 101 s each on 4 vCPUs (AMD EPYC).", "ωB97X-D3(BJ) relaxations and vibrations, and single points in four functionals, in PySCF, 2 runs (14 to 15 atoms): 1,043 to 1,181 s each on 8 vCPUs (AMD EPYC).", "ωB97X-D3(BJ) relaxations and vibrations, and single points in four functionals, in PySCF (18 atoms): 3,315 s on 16 vCPUs (AMD EPYC).", "ωB97X-D3(BJ) relaxations and vibrations, and single points in four functionals, in PySCF (11 atoms): 154 s on 4 vCPUs (AMD EPYC).", "search for a reaction's path, with the learned potential OrbMol-v2, 2 runs (29 atoms): 1,260 to 1,386 s each on 16 vCPUs (AMD EPYC).", "ωB97X-D3(BJ) saddle search and vibrations, and single points in four functionals, in PySCF (29 atoms): 5,426 s on 32 vCPUs (AMD EPYC).", "ωB97X-D3(BJ) relaxation of a complex, its vibrations, and single points in four functionals, in PySCF (29 atoms): 6,892 s on 32 vCPUs (AMD EPYC)."]}